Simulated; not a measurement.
{"series": "Adsorption of butyl compounds, BuX, on W(110), with half a layer of O in threefold hollows (2×1)", "what_changes": "the head group X", "about": "These values are gathered from the members' own records, and the series may have further members that aren't given here. A pair of members is compared in the methods that have both. The methods disagree on it if two put it in opposite orders, each by more than any stated margin, and it's otherwise too close to tell if one is within that margin. Signs are counted likewise. A percentage is null where the mean size is within the margin. Agreement between methods doesn't show that they're right.", "quantities": [{"quantity": "adsorption energy, in eV", "methods_and_checks": ["Plane-wave PAW DFT, with one adsorbate in a periodic slab's cell. A learned potential proposed the poses, r²SCAN+rVV10 relaxed the best, and the other functionals took its lowest structure, which they relaxed again on metals and left as it was elsewhere, so another form may be lower in them. Each value is for the lowest structure found in which the adsorbate stays whole, counted from the clean slab and the free adsorbate, and is negative for binding. A member that reacted in every start, or in effect in its lowest structure, is missing. Reactions weren't searched for and no barrier was calculated, so a member with no remark on a lower product may be only metastable too. Members can also differ in their cell, as each one's coverage shows, and unlike surfaces in their slab's thickness and in how fully they're ended."], "members": [{"member": "BuNH2", "note": "0.9 per nm²; N bonded to the surface's W at 2.32 Å; its class is unchecked against measurements", "r²SCAN+rVV10": -1.59, "rev-vdW-DF2": -1.44, "vdW-DF2": -1.16}, {"member": "BuOH", "note": "0.9 per nm²; O bonded to the surface's W at 2.23 Å; its class is unchecked against measurements", "r²SCAN+rVV10": -1.2, "rev-vdW-DF2": -1.04, "vdW-DF2": -0.89}, {"member": "BuSH", "note": "0.9 per nm²; S bonded to the surface's W at 2.44 Å; the search also met a lower product of a reaction, at -2.71 eV in r²SCAN+rVV10; its class is unchecked against measurements", "r²SCAN+rVV10": -1.42, "rev-vdW-DF2": -1.24, "vdW-DF2": -0.8}, {"member": "BuPO3H2", "note": "0.6 per nm²; O bonded to the surface's W at 2.18 Å, hydrogen-bonded; its class is unchecked against measurements", "r²SCAN+rVV10": -2.21, "rev-vdW-DF2": -1.93, "vdW-DF2": -1.52}], "agreement": {"margin": 0.05, "all methods": {"on_each_member's_sign": {"agree": 4, "disagree": 0}, "on_each_pair's_order": {"agree": 5, "disagree": 1}}, "rev-vdW-DF2 against r²SCAN+rVV10": {"on_each_member's_sign": {"agree": 4, "disagree": 0}, "on_each_pair's_order": {"agree": 6, "disagree": 0}, "mean_difference": 0.193, "mean_absolute_difference_as_percent_of_the_mean_size": 12.0, "mean_absolute_difference_in_changes_between_members_as_percent_of_their_mean_size": 12.8}, "vdW-DF2 against r²SCAN+rVV10": {"on_each_member's_sign": {"agree": 4, "disagree": 0}, "on_each_pair's_order": {"agree": 5, "disagree": 1}, "mean_difference": 0.512, "mean_absolute_difference_as_percent_of_the_mean_size": 31.9, "mean_absolute_difference_in_changes_between_members_as_percent_of_their_mean_size": 41.6}}}]}